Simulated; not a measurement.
{"material": "Fm-3m LaTe(100) on I4/mmm K₂MgH₄(001)", "family": "metals on semiconductors and insulators", "design": {"substrate": "K2MgH4", "film": "LaTe", "fit": 1}, "method": "One abrupt interface between two stoichiometric slabs in vacuum, at 0 K, with the film strained to the substrate. Indices are on the axes of each space group's standard setting. Each crystal was relaxed beforehand in r²SCAN+rVV10 in VASP. The learned potential PET-MAD ranked its faces and endings, and with D3 chose the arrangement, and but for magnetic metals and some other magnets set the film's thinning and inner displacements and each slab's far face, which DFT holds as they are. r²SCAN+rVV10 in our DFT code (PAW, 480 eV, dipole correction) relaxed up to 6 Å on each side of the interface, and the same atoms of each slab alone, for up to three pairs of endings. The values are those of the pair with the highest work of separation less the cost of its two cuts, which is the potential's less what the bare slabs gain in DFT. Band edges are those of the unstrained bulk crystals in HSE06, plus any spin–orbit shift from r²SCAN in VASP, lined up by the atoms' potentials in each slab's middle, and followed to the interface along any field there.", "check_against_measurements": {"summary": "The barriers were compared with published measurements on 249 pairs, whatever face was measured and with a pair's two barriers related by its measured gap, and were 0.45 eV off for electrons and 0.53 for holes (root mean square), with the largest misses on wide gaps. Their differences between two substrates under one metal beat predicting none, though for electrons only narrowly without the gaps of over 5 eV, but those between two metals on one substrate didn't: they were 0.44 eV off against 0.38, though 70% of those measured at 0.2 eV or more had the right sign. The works were compared with those of 62 pairs, mostly from liquid drops on ceramics or glass and then raised by 28% (the median by which the solid metals' calculated surface energies exceed their liquids' measured surface tensions), and were 0.76 J/m² too high on average, most of all on nitrides, SiC and diamond, and their differences were worse than predicting none (1.04 against 0.54 J/m²). The dipole is unchecked. Where two metals' barriers were calculated to differ by 0.65 eV or more, the measured difference was typically a third of that, so a ranking of metals is the calculation's, and may not hold in real contacts. The 25 electron barriers that were calculated at 0.6 eV or less, with 1.5 eV or more for holes, were 0.5 eV too low on average. About a fifth of the library was added after this comparison: most of its magnets, ordered alloys and semimetals, every crystal of over 24 atoms, and those with Pr, Nd or a noble gas. Eleven electron barriers with those metals, seven of them Cr's, were then 0.77 eV off, or 0.43 without Cr on BN, which was 2.2 eV too low. Three more were stopped unfinished.", "properties": {"electron barrier": {"bar": "missed, with an error in a change of substrate of 0.63 eV, against a bar of 0.40 and 1.31 for predicting no change", "least_change_taken_as_resolved": "0.65 eV"}, "hole barrier": {"bar": "missed, with an error in a change of substrate of 0.80 eV, against a bar of 0.40 and 1.71 for predicting no change", "least_change_taken_as_resolved": "0.8 eV"}}, "failed": {"a barrier's change between two metals on one substrate": "an error of 0.44 eV, against a bar of 0.40 and 0.38 for predicting no change", "work of separation": "an error in a change of 1.04 J/m², against a bar of 0.45 and 0.54 for predicting no change"}}, "known_limit": "Against measurements of liquid metals on crystals with a gap, this method's works of separation did worse than predicting no change. They are those of ideal, clean faces, and can be many times the measured ones, above all on diamond, SiC and nitrides. Our DFT code often warns that a k-mesh, which is shifted off Γ, lacks the crystal's symmetry. For 107 bulk crystals with that warning, the HSE06 gaps were within 0.1 eV of VASP's. Its effect on the slabs is untested.", "warnings": ["Nothing tests how far the two crystals would react in time, or whether this interface could be grown. Other faces, endings or oxygen contents can give very different values."], "caution": "Some of these results are doubtful; see the notes after them.", "substrate": {"formula": "K2MgH4", "space_group": "I4/mmm", "lattice_lengths_A": [3.986, 3.986, 13.451], "face": "(001)", "cells_in_the_ending": 1, "outer_planes_before_relaxing": "KH, MgH₂ at 2.0 Å", "on_the_relaxed_bare_face": "each element's outermost atom lies at a depth of 0.0 Å for H, 0.0 Å for K and 2.0 Å for Mg", "hse06_gap_eV": 4.6, "r2scan_rvv10_gap_without_spin_orbit_coupling_eV": 4.06, "spin_orbit_coupling_included": false, "bare_ionisation_energy_eV": 4.19, "bare_electron_affinity_eV": -0.42}, "film": {"formula": "LaTe", "space_group": "Fm-3m", "lattice_lengths_A": [6.466, 6.466, 6.466], "face": "(100)", "cells_in_the_ending": 1, "outer_planes_before_relaxing": "LaTe, LaTe at 3.2 Å", "on_the_relaxed_bare_face": "each element's outermost atom lies at a depth of 0.0 Å for Te and 0.6 Å for La", "note": "The lattice lengths are the unstrained crystal's, and the bare levels the strained film's.", "bare_work_function_eV": 3.03}, "fit": "4 cells of LaTe(100) on 5 of K₂MgH₄(001), with [01-1] along [2-10], in 79.4 Å² and 137 atoms; the film is strained by −2.5% and −2.5% in the plane and +0.8% along its normal", "values": {"electron_barrier_eV": 1.97, "hole_barrier_eV": 2.64, "work_of_separation_J_per_m2": 0.29, "shortest_distance_across_A": 2.37, "interface_dipole_eV": 1.48}, "standard_errors": {}, "definitions": {"electron_barrier_eV": "The substrate's conduction edge less the Fermi level.", "hole_barrier_eV": "The Fermi level less the substrate's valence edge.", "work_of_separation_J_per_m2": "The energy to part the interface into two relaxed slabs, with the film still strained.", "shortest_distance_across_A": "The shortest distance between an atom of the substrate and one of the film.", "interface_dipole_eV": "How far joining raises the film's levels against the substrate's, from where a common vacuum level puts them."}, "search": ["the learned potential PET-MAD, with D3's dispersion, relaxed 32 placings, and has a work of separation of 0.34 J/m² for this one", "K₂MgH₄ ends, before relaxing and in one cell of its face, in KH, MgH₂ at 2.0 Å", "LaTe ends, before relaxing and in one cell of its face, in LaTe, LaTe at 3.2 Å"], "other_endings": [], "bonding": "shortest distance across 2.37 Å (La–H, the film's atom first); contacts within 1.17 times their covalent radii and 0.7 Å of both atoms' shortest: La–H 1.3 per nm² at 2.37 Å, Te–K 7.6 per nm² at 3.42–3.98 Å, La–K 3.8 per nm² at 4.06–4.14 Å", "structure": {"cell_A": [[3.986, 7.972, 0.0], [-7.972, 3.986, 0.0], [0.0, 0.0, 44.8]], "symbols": "H K Mg H H K H H K Mg H H K H H K Mg H H K H H K Mg H H K H H K Mg H H K H H K Mg H H K H H K Mg H H K H H K Mg H H K H H K Mg H H K H H K Mg H H K H H K Mg H H K H H K Mg H H K H H K Mg H H K H H K Mg H H K H H K Mg H H K H La Te La Te La Te La Te La Te La Te La Te La Te La Te La Te La Te La Te La Te La Te La Te La Te", "substrate_atoms": 105, "positions_from_the_learned_potential_A": [[-3.99, 3.98, 6.97], [-2.0, 5.97, 7.01], [-3.99, 3.99, 8.95], [-2.0, 3.99, 8.96], [-3.98, 5.98, 8.97], [-2.0, 5.98, 10.88], [-3.99, 3.98, 10.95], [-1.99, 5.98, 13.65], [-3.99, 3.99, 13.7], [-1.99, 5.98, 15.65], [-3.99, 5.98, 15.65], [-1.99, 3.99, 15.65], [-3.99, 3.99, 17.6], [-1.99, 5.98, 17.65], [-3.95, 3.99, 20.34], [-2.02, 6.04, 20.4], [-3.98, 3.99, 22.3], [-1.92, 4.02, 22.36], [-4.0, 6.0, 22.3], [-2.08, 6.07, 24.33], [0.12, 8.05, 24.33], [-3.99, 7.97, 6.97], [-2.0, 9.96, 7.01], [-3.99, 7.97, 8.95], [-2.0, 7.98, 8.96], [-3.98, 9.97, 8.97], [-2.0, 9.96, 10.88], [-3.99, 7.97, 10.95], [-1.99, 9.97, 13.65], [-3.99, 7.97, 13.7], [-1.99, 9.97, 15.65], [-3.99, 9.97, 15.65], [-1.99, 7.97, 15.65], [-3.99, 7.97, 17.6], [-1.99, 9.97, 17.65], [-4.02, 7.98, 20.38], [-1.99, 9.96, 20.42], [-4.01, 7.97, 22.38], [-1.98, 7.98, 22.39], [-3.99, 9.95, 22.35], [-1.9, 9.93, 24.31], [-3.98, 3.99, 24.18], [3.98, 7.97, 6.97], [-5.98, 5.97, 7.01], [3.98, 7.97, 8.95], [-5.98, 3.99, 8.96], [0.0, 1.99, 8.97], [-5.99, 5.98, 10.88], [3.98, 7.97, 10.95], [-5.98, 5.98, 13.65], [-7.97, 3.99, 13.7], [-5.98, 5.98, 15.65], [0.0, 1.99, 15.65], [-5.98, 3.99, 15.65], [-7.97, 3.99, 17.6], [-5.98, 5.98, 17.65], [0.0, 0.03, 20.38], [-5.96, 5.96, 20.39], [-3.98, 11.94, 22.37], [-5.98, 3.99, 22.29], [0.0, 2.07, 22.43], [-5.97, 5.85, 24.33], [-4.09, 7.9, 24.35], [-0.01, 3.98, 6.97], [1.99, 5.97, 7.01], [-0.0, 3.99, 8.95], [1.99, 3.99, 8.96], [0.0, 5.98, 8.97], [1.99, 5.98, 10.88], [-0.0, 3.98, 10.95], [1.99, 5.98, 13.65], [0.0, 3.99, 13.7], [1.99, 5.98, 15.65], [0.0, 5.98, 15.65], [-5.98, 7.97, 15.65], [0.0, 3.99, 17.6], [1.99, 5.98, 17.65], [0.02, 3.99, 20.26], [2.03, 6.01, 20.39], [0.0, 4.01, 22.13], [1.91, 3.99, 22.42], [0.01, 5.94, 22.42], [1.99, 6.0, 24.34], [-3.93, 11.91, 24.3], [-0.01, 7.97, 6.97], [-2.0, 1.99, 7.01], [-0.0, 7.97, 8.95], [1.99, 7.98, 8.96], [-3.98, 1.99, 8.97], [-2.0, 1.99, 10.88], [-0.0, 7.97, 10.95], [-1.99, 1.99, 13.65], [0.0, 7.97, 13.7], [-1.99, 1.99, 15.65], [-3.99, 1.99, 15.65], [1.99, 7.97, 15.65], [0.0, 7.97, 17.6], [-1.99, 1.99, 17.65], [0.0, 7.93, 20.38], [-2.0, 1.96, 20.39], [0.04, 7.99, 22.37], [2.02, 7.98, 22.33], [-3.95, 2.0, 22.29], [-1.97, 2.11, 24.37], [-0.42, 4.45, 25.56], [2.26, 5.74, 37.36], [-0.73, 4.74, 37.83], [-0.73, 4.74, 34.46], [2.26, 5.73, 34.26], [2.26, 5.74, 31.03], [-0.74, 4.74, 31.16], [-0.72, 4.72, 27.89], [2.28, 5.76, 27.77], [0.27, 1.75, 37.36], [1.26, 8.73, 37.83], [1.26, 8.72, 34.46], [0.27, 1.75, 34.26], [0.27, 1.76, 30.98], [1.26, 8.74, 31.26], [1.22, 8.74, 28.15], [0.27, 1.72, 27.66], [-1.73, 7.73, 37.36], [-4.71, 6.73, 37.83], [-4.71, 6.73, 34.46], [-1.72, 7.73, 34.26], [-1.73, 7.74, 30.96], [-4.71, 6.73, 31.26], [-4.71, 6.74, 28.15], [-1.75, 7.75, 27.62], [-3.72, 3.74, 37.36], [-2.72, 10.72, 37.83], [-2.72, 10.72, 34.46], [-3.72, 3.74, 34.26], [-3.72, 3.74, 30.93], [-2.72, 10.73, 31.29], [-2.72, 10.74, 28.19], [-3.75, 3.75, 27.53]], "relaxed_positions_A": [[-3.99, 3.98, 6.97], [-2.0, 5.97, 7.01], [-3.99, 3.99, 8.95], [-2.0, 3.99, 8.96], [-3.98, 5.98, 8.97], [-2.0, 5.98, 10.88], [-3.99, 3.98, 10.95], [-1.99, 5.98, 13.65], [-3.99, 3.99, 13.7], [-1.99, 5.98, 15.65], [-3.99, 5.98, 15.65], [-1.99, 3.99, 15.65], [-3.99, 3.99, 17.6], [-1.99, 5.98, 17.65], [-3.95, 4.0, 20.34], [-2.03, 6.05, 20.42], [-4.0, 4.0, 22.32], [-1.93, 4.02, 22.37], [-4.01, 6.0, 22.3], [-2.08, 6.06, 24.39], [0.12, 8.07, 24.33], [-3.99, 7.97, 6.97], [-2.0, 9.96, 7.01], [-3.99, 7.97, 8.95], [-2.0, 7.98, 8.96], [-3.98, 9.97, 8.97], [-2.0, 9.96, 10.88], [-3.99, 7.97, 10.95], [-1.99, 9.97, 13.65], [-3.99, 7.97, 13.7], [-1.99, 9.97, 15.65], [-3.99, 9.97, 15.65], [-1.99, 7.97, 15.65], [-3.99, 7.97, 17.6], [-1.99, 9.97, 17.65], [-4.03, 7.99, 20.38], [-2.0, 9.96, 20.43], [-4.02, 7.98, 22.39], [-1.99, 7.98, 22.38], [-4.01, 9.95, 22.34], [-1.93, 9.94, 24.36], [-4.01, 4.01, 24.2], [3.98, 7.97, 6.97], [-5.98, 5.97, 7.01], [3.98, 7.97, 8.95], [-5.98, 3.99, 8.96], [0.0, 1.99, 8.97], [-5.99, 5.98, 10.88], [3.98, 7.97, 10.95], [-5.98, 5.98, 13.65], [-7.97, 3.99, 13.7], [-5.98, 5.98, 15.65], [0.0, 1.99, 15.65], [-5.98, 3.99, 15.65], [-7.97, 3.99, 17.6], [-5.98, 5.98, 17.65], [-0.01, 0.04, 20.37], [-5.96, 5.96, 20.4], [-3.99, 11.95, 22.38], [-6.0, 4.0, 22.29], [-0.01, 2.09, 22.45], [-5.99, 5.87, 24.37], [-4.08, 7.92, 24.35], [-0.01, 3.98, 6.97], [1.99, 5.97, 7.01], [-0.0, 3.99, 8.95], [1.99, 3.99, 8.96], [0.0, 5.98, 8.97], [1.99, 5.98, 10.88], [-0.0, 3.98, 10.95], [1.99, 5.98, 13.65], [0.0, 3.99, 13.7], [1.99, 5.98, 15.65], [0.0, 5.98, 15.65], [-5.98, 7.97, 15.65], [0.0, 3.99, 17.6], [1.99, 5.98, 17.65], [0.01, 4.0, 20.25], [2.02, 6.02, 20.41], [-0.01, 4.02, 22.13], [1.9, 4.0, 22.42], [-0.0, 5.95, 22.41], [1.98, 6.01, 24.38], [-3.95, 11.91, 24.31], [-0.01, 7.97, 6.97], [-2.0, 1.99, 7.01], [-0.0, 7.97, 8.95], [1.99, 7.98, 8.96], [-3.98, 1.99, 8.97], [-2.0, 1.99, 10.88], [-0.0, 7.97, 10.95], [-1.99, 1.99, 13.65], [0.0, 7.97, 13.7], [-1.99, 1.99, 15.65], [-3.99, 1.99, 15.65], [1.99, 7.97, 15.65], [0.0, 7.97, 17.6], [-1.99, 1.99, 17.65], [-0.0, 7.95, 20.38], [-2.02, 1.97, 20.41], [0.03, 8.0, 22.39], [2.01, 7.98, 22.32], [-3.97, 2.01, 22.29], [-1.98, 2.13, 24.43], [-0.4, 4.44, 25.61], [2.28, 5.73, 37.41], [-0.71, 4.73, 37.88], [-0.71, 4.73, 34.52], [2.28, 5.72, 34.31], [2.28, 5.72, 31.07], [-0.72, 4.73, 31.23], [-0.68, 4.68, 27.95], [2.32, 5.73, 27.78], [0.29, 1.74, 37.41], [1.28, 8.71, 37.88], [1.28, 8.71, 34.52], [0.29, 1.74, 34.31], [0.29, 1.74, 31.01], [1.28, 8.72, 31.32], [1.26, 8.71, 28.21], [0.3, 1.68, 27.66], [-1.71, 7.72, 37.41], [-4.7, 6.72, 37.88], [-4.7, 6.72, 34.52], [-1.71, 7.72, 34.31], [-1.71, 7.72, 31.0], [-4.69, 6.71, 31.32], [-4.68, 6.71, 28.21], [-1.72, 7.72, 27.64], [-3.7, 3.73, 37.41], [-2.7, 10.71, 37.88], [-2.7, 10.71, 34.52], [-3.7, 3.73, 34.31], [-3.7, 3.72, 30.95], [-2.7, 10.71, 31.36], [-2.68, 10.71, 28.28], [-3.72, 3.72, 27.56]], "largest_force_eV_per_A": 0.054}, "notes_on_the_results": {"warnings": ["The joined cell has rearranged, moving an atom of H in K₂MgH₄ by 1.4 Å, and another search could end elsewhere.", "The crystals have begun to react or mix, and the values include that. These atoms have lost at least half of their shortest bonds to their own crystal, and are bonded to the other: 1 H of K₂MgH₄ (from Mg to La)."]}, "run_times": ["structure search with the learned potential PET-MAD and D3 (137 atoms): 193 s on 16 vCPUs (AMD EPYC).", "r²SCAN+rVV10 potentials and edges of a bulk crystal in our DFT code (7 atoms): 5 s on 16 vCPUs (AMD EPYC).", "HSE06 band edges of a bulk crystal in our DFT code (7 atoms): 7 s on 16 vCPUs (AMD EPYC).", "r²SCAN+rVV10 relaxation of a slab in our DFT code, 3 runs (32 to 137 atoms): 23 to 137 s each on 16 vCPUs (AMD EPYC).", "r²SCAN+rVV10 single point of a slab in our DFT code, 3 runs (32 to 137 atoms): 44 to 157 s each on 16 vCPUs (AMD EPYC, Intel Xeon)."]}